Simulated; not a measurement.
{"material": "Pnma Sr₂Ge(100) on P6₃/mmc InSe(0001)", "family": "junctions of semiconductors and insulators", "design": {"substrate": "InSe", "film": "Sr2Ge", "fit": 1}, "method": "One abrupt interface between two stoichiometric slabs in vacuum, at 0 K, with the film strained to the substrate. Indices are on the axes of each space group's standard setting. Each crystal was relaxed beforehand in r²SCAN+rVV10 in VASP. The learned potential PET-MAD ranked its faces and endings, and with D3 chose the arrangement, and but for magnetic metals and some other magnets set the film's thinning and inner displacements and each slab's far face, which DFT holds as they are. r²SCAN+rVV10 in our DFT code (PAW, 480 eV, dipole correction) relaxed up to 6 Å on each side of the interface, and the same atoms of each slab alone, for up to three pairs of endings. The values are those of the pair with the highest work of separation less the cost of its two cuts, which is the potential's less what the bare slabs gain in DFT. Band edges are those of the unstrained bulk crystals in HSE06, plus any spin–orbit shift from r²SCAN in VASP, lined up by the atoms' potentials in each slab's middle, and followed to the interface along any field there.", "check_against_measurements": {"summary": "The valence offsets were compared with published measurements on 103 pairs, whatever face was measured, and the conduction offsets on 40, many of them derived from measured gaps. They were 0.91 and 0.93 eV off (root mean square). Half of the valence offsets were within 0.38 eV, but 19 missed by over 1 eV, and the worst by 3.9 eV. Sorted afterwards, those with a face that is said to be made neutral by a partly filled plane, or with a warning of a field, did no better than predicting no change, and those with a gap of over 6 eV were about 1.2 eV off. The work and the dipole are unchecked. About a fifth of the library was added after this comparison: most of its magnets, ordered alloys and semimetals, every crystal of over 24 atoms, and those with Pr, Nd or a noble gas.", "properties": {"valence offset": {"bar": "missed, with a mean error in a change of 0.92 eV, against a bar of 0.35 and 1.76 for predicting no change", "least_change_taken_as_resolved": "0.95 eV"}, "conduction offset": {"bar": "missed, with a mean error in a change of 0.70 eV, against a bar of 0.35 and 1.42 for predicting no change", "least_change_taken_as_resolved": "0.95 eV"}}}, "warnings": ["Nothing tests how far the two crystals would react in time, or whether this interface could be grown. Other faces, endings or oxygen contents can give very different values."], "caution": "Some of these results are doubtful; see the notes after them.", "substrate": {"formula": "InSe", "space_group": "P6_3/mmc", "lattice_lengths_A": [4.026, 4.026, 16.911], "face": "(0001)", "cells_in_the_ending": 1, "outer_planes_before_relaxing": "Se, In at 1.3 Å", "on_the_relaxed_bare_face": "each element's outermost atom lies at a depth of 0.0 Å for Se and 1.3 Å for In", "hse06_gap_eV": 1.12, "r2scan_rvv10_gap_without_spin_orbit_coupling_eV": 0.81, "spin_orbit_coupling_included": true, "bare_ionisation_energy_eV": 5.69, "bare_electron_affinity_eV": 4.57}, "film": {"formula": "Sr2Ge", "space_group": "Pnma", "lattice_lengths_A": [8.11, 5.14, 9.569], "face": "(100)", "cells_in_the_ending": 1, "outer_planes_before_relaxing": "Sr, Sr at 1.1 Å, Ge₂ at 1.9 Å, Sr at 2.7 Å", "on_the_relaxed_bare_face": "each element's outermost atom lies at a depth of 0.0 Å for Sr and 1.2 Å for Ge", "note": "The lattice lengths are the unstrained crystal's, and the bare levels the strained film's.", "hse06_gap_eV": 0.78, "r2scan_rvv10_gap_without_spin_orbit_coupling_eV": 0.64, "spin_orbit_coupling_included": true, "bare_ionisation_energy_eV": 2.41, "bare_electron_affinity_eV": 1.63}, "fit": "2 cells of Sr₂Ge(100) on 7 of InSe(0001), with [010] along [5-4-10], in 98.2 Å² and 156 atoms; the film is strained by +3.6% and −3.6% in the plane and +0.4% along its normal", "values": {"valence_offset_eV": 1.36, "conduction_offset_eV": 1.02, "work_of_separation_J_per_m2": 0.54, "shortest_distance_across_A": 3.11, "interface_dipole_eV": -1.92, "alignment": "a broken gap (type III), with the lower conduction edge in InSe and the higher valence edge in Sr₂Ge"}, "standard_errors": {"valence_offset_eV": 0.2, "conduction_offset_eV": 0.2, "interface_dipole_eV": 0.2}, "definitions": {"valence_offset_eV": "The film's valence edge less the substrate's.", "conduction_offset_eV": "The film's conduction edge less the substrate's.", "work_of_separation_J_per_m2": "The energy to part the interface into two relaxed slabs, with the film still strained.", "shortest_distance_across_A": "The shortest distance between an atom of the substrate and one of the film.", "interface_dipole_eV": "How far joining raises the film's levels against the substrate's, from where a common vacuum level puts them.", "standard_errors": "Rough allowances for tied endings, a field in a slab, charge in r²SCAN's bands or a semimetal's gap on the k-mesh. They aren't statistical, and leave out the method's own error."}, "search": ["the learned potential PET-MAD, with D3's dispersion, relaxed 32 placings, and has a work of separation of 0.81 J/m² for this one", "InSe ends, before relaxing and in one cell of its face, in Se, In at 1.3 Å", "Sr₂Ge ends, before relaxing and in one cell of its face, in Sr, Sr at 1.1 Å, Ge₂ at 1.9 Å, Sr at 2.7 Å"], "other_endings": [], "bonding": "shortest distance across 3.11 Å (Sr–Se, the film's atom first); contacts within 1.17 times their covalent radii and 0.7 Å of both atoms' shortest: Sr–Se 10.2 per nm² at 3.11–3.65 Å, Sr–In 1.0 per nm² at 3.82 Å", "structure": {"cell_A": [[-2.013, 10.459, 0.0], [-8.051, -6.973, 0.0], [0.0, 0.0, 61.44]], "symbols": "Se In In Se Se In In Se Se In In Se Se In In Se Se In In Se Se In In Se Se In In Se Se In In Se Se In In Se Se In In Se Se In In Se Se In In Se Se In In Se Se In In Se Se In In Se Se In In Se Se In In Se Se In In Se Se In In Se Se In In Se Se In In Se Sr Sr Ge Ge Sr Sr Sr Sr Ge Ge Sr Sr Sr Sr Ge Ge Sr Sr Sr Sr Ge Ge Sr Sr Sr Sr Ge Ge Sr Sr Sr Sr Ge Ge Sr Sr Sr Sr Ge Ge Sr Sr Sr Sr Ge Ge Sr Sr Sr Sr Ge Ge Sr Sr Sr Sr Ge Ge Sr Sr Sr Sr Ge Ge Sr Sr Sr Sr Ge Ge Sr Sr", "substrate_atoms": 84, "positions_from_the_learned_potential_A": [[-6.03, -1.16, 6.55], [-4.02, -2.32, 7.81], [-4.03, -2.32, 10.61], [-6.04, -1.16, 11.88], [-4.03, -2.32, 15.01], [-6.04, -1.16, 16.28], [-6.04, -1.16, 19.07], [-4.03, -2.32, 20.34], [-6.04, -1.16, 23.46], [-4.03, -2.31, 24.71], [-3.95, -2.28, 27.54], [-6.05, -1.21, 28.92], [-8.04, 2.33, 6.55], [-6.03, 1.17, 7.81], [-6.04, 1.16, 10.61], [-8.05, 2.32, 11.88], [-6.04, 1.16, 15.01], [-8.05, 2.32, 16.28], [-8.05, 2.32, 19.07], [-6.04, 1.16, 20.34], [-8.05, 2.32, 23.46], [-6.04, 1.16, 24.66], [-6.06, 1.1, 27.44], [-8.01, 2.3, 28.85], [-4.02, 2.33, 6.55], [-2.01, 1.17, 7.81], [-2.01, 1.16, 10.61], [-4.03, 2.32, 11.88], [-2.01, 1.16, 15.01], [-4.03, 2.32, 16.28], [-4.03, 2.32, 19.07], [-2.01, 1.16, 20.34], [-4.03, 2.32, 23.46], [-2.01, 1.16, 24.7], [-1.96, 1.06, 27.54], [-4.04, 2.22, 28.87], [-6.03, 5.82, 6.55], [-4.02, 4.66, 7.81], [-4.03, 4.65, 10.61], [-6.04, 5.81, 11.88], [-4.03, 4.65, 15.01], [-6.04, 5.81, 16.28], [-6.04, 5.81, 19.07], [-4.03, 4.65, 20.34], [-6.04, 5.81, 23.46], [-4.03, 4.65, 24.72], [-3.95, 4.6, 27.56], [-5.97, 5.83, 28.86], [-8.04, -4.64, 6.55], [-8.05, 4.66, 7.81], [-8.05, 4.65, 10.61], [-8.05, -4.65, 11.88], [-8.05, 4.65, 15.01], [-8.05, -4.65, 16.28], [-8.05, -4.65, 19.07], [-8.05, 4.65, 20.34], [-8.05, -4.65, 23.46], [-8.05, 4.65, 24.7], [-8.03, 4.65, 27.53], [-8.04, -4.67, 28.96], [-2.01, 5.82, 6.55], [-8.05, -2.32, 7.81], [-8.05, -2.32, 10.61], [-2.01, 5.81, 11.88], [-8.05, -2.32, 15.01], [-2.01, 5.81, 16.28], [-2.01, 5.81, 19.07], [-8.05, -2.32, 20.34], [-2.01, 5.81, 23.46], [-8.07, -2.32, 24.72], [-8.08, -2.35, 27.56], [-2.02, 5.76, 28.99], [-2.01, -1.16, 6.55], [-2.01, 8.14, 7.81], [-2.01, 8.13, 10.61], [-2.01, -1.16, 11.88], [-2.01, 8.13, 15.01], [-2.01, -1.16, 16.28], [-2.01, -1.16, 19.07], [-2.01, 8.13, 20.34], [-2.01, -1.16, 23.46], [-2.02, 8.13, 24.72], [-2.0, 8.07, 27.56], [-1.94, -1.21, 28.99], [-1.41, 4.92, 54.89], [-5.21, 4.19, 54.35], [-2.72, 1.96, 53.69], [-7.88, 3.68, 53.1], [-7.77, -4.43, 52.53], [-5.24, 1.47, 51.53], [-2.51, 4.71, 51.18], [-7.92, 3.67, 49.97], [-8.0, -4.48, 49.34], [-4.98, 4.23, 49.21], [-2.9, 1.93, 48.49], [-6.52, 1.22, 47.38], [-1.23, 4.96, 47.09], [-4.85, 4.26, 45.98], [-2.77, 1.95, 45.26], [-7.8, 3.69, 45.14], [-7.87, -4.46, 44.42], [-5.25, 1.47, 43.31], [-2.49, 4.71, 43.02], [-7.93, 3.67, 41.91], [-8.0, -4.48, 41.2], [-4.98, 4.23, 41.07], [-2.9, 1.93, 40.35], [-6.52, 1.22, 39.24], [-1.23, 4.96, 38.95], [-4.85, 4.26, 37.84], [-2.77, 1.95, 37.12], [-7.8, 3.69, 37.0], [-7.86, -4.47, 36.35], [-5.01, 1.56, 34.93], [-2.46, 4.73, 34.65], [-8.01, 3.66, 33.68], [-8.0, -4.42, 33.32], [-4.98, 4.16, 32.78], [-2.4, 2.01, 31.58], [-6.32, 1.15, 31.25], [-0.4, -0.31, 54.89], [-4.2, -1.04, 54.35], [-3.73, 7.19, 53.69], [-6.88, -1.55, 53.1], [-8.78, 0.8, 52.53], [-6.25, 6.7, 51.53], [-1.51, -0.52, 51.18], [-6.92, -1.56, 49.97], [-9.0, 0.75, 49.34], [-3.97, -0.99, 49.21], [-3.9, 7.16, 48.49], [-5.52, -4.01, 47.38], [-2.23, 10.19, 47.09], [-3.85, -0.97, 45.98], [-3.78, 7.18, 45.26], [-6.8, -1.54, 45.14], [-8.88, 0.77, 44.42], [-6.26, 6.7, 43.31], [-1.49, -0.52, 43.02], [-6.92, -1.56, 41.91], [-9.0, 0.75, 41.2], [-3.97, -0.99, 41.07], [-3.9, 7.16, 40.35], [-5.52, -4.01, 39.24], [-2.23, 10.19, 38.95], [-3.85, -0.97, 37.84], [-3.78, 7.18, 37.12], [-6.8, -1.54, 37.0], [-8.86, 0.8, 36.32], [-6.06, 6.68, 34.89], [-1.48, -0.58, 34.61], [-7.01, -1.52, 33.89], [-9.08, 0.75, 33.23], [-4.06, -1.01, 32.75], [-3.6, 7.1, 31.53], [-5.77, -3.66, 31.17]], "relaxed_positions_A": [[-6.03, -1.16, 6.55], [-4.02, -2.32, 7.81], [-4.03, -2.32, 10.61], [-6.04, -1.16, 11.88], [-4.03, -2.32, 15.01], [-6.04, -1.16, 16.28], [-6.04, -1.16, 19.07], [-4.03, -2.32, 20.34], [-6.04, -1.16, 23.46], [-4.02, -2.31, 24.72], [-3.98, -2.28, 27.53], [-6.06, -1.2, 28.89], [-8.04, 2.33, 6.55], [-6.03, 1.17, 7.81], [-6.04, 1.16, 10.61], [-8.05, 2.32, 11.88], [-6.04, 1.16, 15.01], [-8.05, 2.32, 16.28], [-8.05, 2.32, 19.07], [-6.04, 1.16, 20.34], [-8.05, 2.32, 23.46], [-6.04, 1.16, 24.67], [-6.08, 1.1, 27.44], [-8.04, 2.31, 28.79], [-4.02, 2.33, 6.55], [-2.01, 1.17, 7.81], [-2.01, 1.16, 10.61], [-4.03, 2.32, 11.88], [-2.01, 1.16, 15.01], [-4.03, 2.32, 16.28], [-4.03, 2.32, 19.07], [-2.01, 1.16, 20.34], [-4.03, 2.32, 23.46], [-2.01, 1.16, 24.72], [-1.97, 1.08, 27.53], [-4.05, 2.24, 28.82], [-6.03, 5.82, 6.55], [-4.02, 4.66, 7.81], [-4.03, 4.65, 10.61], [-6.04, 5.81, 11.88], [-4.03, 4.65, 15.01], [-6.04, 5.81, 16.28], [-6.04, 5.81, 19.07], [-4.03, 4.65, 20.34], [-6.04, 5.81, 23.46], [-4.02, 4.65, 24.72], [-3.92, 4.6, 27.53], [-5.98, 5.79, 28.77], [-8.04, -4.64, 6.55], [-8.05, 4.66, 7.81], [-8.05, 4.65, 10.61], [-8.05, -4.65, 11.88], [-8.05, 4.65, 15.01], [-8.05, -4.65, 16.28], [-8.05, -4.65, 19.07], [-8.05, 4.65, 20.34], [-8.05, -4.65, 23.46], [-8.05, 4.65, 24.71], [-8.09, 4.67, 27.51], [-8.06, -4.64, 28.94], [-2.01, 5.82, 6.55], [-8.05, -2.32, 7.81], [-8.05, -2.32, 10.61], [-2.01, 5.81, 11.88], [-8.05, -2.32, 15.01], [-2.01, 5.81, 16.28], [-2.01, 5.81, 19.07], [-8.05, -2.32, 20.34], [-2.01, 5.81, 23.46], [-8.07, -2.32, 24.74], [-8.09, -2.33, 27.55], [-2.02, 5.82, 28.93], [-2.01, -1.16, 6.55], [-2.01, 8.14, 7.81], [-2.01, 8.13, 10.61], [-2.01, -1.16, 11.88], [-2.01, 8.13, 15.01], [-2.01, -1.16, 16.28], [-2.01, -1.16, 19.07], [-2.01, 8.13, 20.34], [-2.01, -1.16, 23.46], [-2.01, 8.13, 24.74], [-2.07, 8.13, 27.55], [-2.02, -1.2, 29.0], [-1.39, 4.94, 54.8], [-5.19, 4.21, 54.26], [-2.71, 1.99, 53.59], [-7.87, 3.71, 53.0], [-7.76, -4.41, 52.44], [-5.23, 1.5, 51.43], [-2.5, 4.74, 51.08], [-7.91, 3.69, 49.88], [-7.98, -4.45, 49.24], [-4.96, 4.26, 49.11], [-2.88, 1.96, 48.4], [-6.51, 1.25, 47.28], [-1.21, 4.99, 47.0], [-4.84, 4.28, 45.89], [-2.76, 1.98, 45.17], [-7.79, 3.72, 45.04], [-7.86, -4.44, 44.33], [-5.24, 1.5, 43.21], [-2.48, 4.73, 42.93], [-7.91, 3.7, 41.82], [-7.98, -4.45, 41.1], [-4.96, 4.26, 40.97], [-2.88, 1.96, 40.26], [-6.51, 1.25, 39.15], [-1.21, 4.99, 38.86], [-4.84, 4.28, 37.75], [-2.76, 1.98, 37.03], [-7.79, 3.72, 36.9], [-7.87, -4.45, 36.28], [-5.13, 1.56, 34.97], [-2.46, 4.71, 34.62], [-8.02, 3.68, 33.6], [-7.95, -4.4, 33.21], [-4.99, 4.16, 32.71], [-2.45, 2.0, 31.63], [-6.29, 1.21, 31.25], [-0.39, -0.29, 54.8], [-4.19, -1.02, 54.26], [-3.71, 7.22, 53.59], [-6.86, -1.52, 53.0], [-8.77, 0.82, 52.44], [-6.23, 6.73, 51.43], [-1.49, -0.49, 51.08], [-6.9, -1.54, 49.88], [-8.99, 0.78, 49.24], [-3.95, -0.97, 49.11], [-3.89, 7.19, 48.4], [-5.5, -3.98, 47.28], [-2.22, 10.22, 47.0], [-3.83, -0.95, 45.89], [-3.76, 7.21, 45.17], [-6.78, -1.51, 45.04], [-8.86, 0.79, 44.33], [-6.24, 6.73, 43.21], [-1.47, -0.5, 42.93], [-6.91, -1.53, 41.82], [-8.99, 0.78, 41.1], [-3.95, -0.97, 40.97], [-3.89, 7.19, 40.26], [-5.5, -3.98, 39.15], [-2.22, 10.22, 38.86], [-3.83, -0.95, 37.75], [-3.76, 7.21, 37.03], [-6.78, -1.51, 36.9], [-8.88, 0.81, 36.24], [-6.15, 6.68, 34.93], [-1.48, -0.56, 34.59], [-7.01, -1.5, 33.78], [-9.0, 0.78, 33.12], [-4.05, -1.01, 32.65], [-3.58, 7.09, 31.58], [-5.65, -3.66, 31.18]], "largest_force_eV_per_A": 0.058}, "notes_on_the_results": {"warnings": ["In r²SCAN's narrower gaps the two crystals' bands overlap, so charge that passes between them may make the offsets too small."]}, "run_times": ["structure search with the learned potential PET-MAD and D3 (156 atoms): 188 s on 16 vCPUs (AMD EPYC).", "r²SCAN+rVV10 potentials and edges of a bulk crystal in our DFT code, 2 runs (8 to 12 atoms): 7 to 8 s each on 16 vCPUs (AMD EPYC, Intel Xeon).", "HSE06 band edges of a bulk crystal in our DFT code, 2 runs (8 to 12 atoms): 14 to 15 s each on 16 vCPUs (Intel Xeon).", "r²SCAN+rVV10 relaxation of a slab in our DFT code, 3 runs (72 to 156 atoms): 67 to 862 s each on 16 vCPUs (Intel Xeon).", "r²SCAN+rVV10 single point of a slab in our DFT code, 3 runs (72 to 156 atoms): 55 to 381 s each on 16 vCPUs (Intel Xeon)."]}